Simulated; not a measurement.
{"material": "Fm-3m Rh₂P(111) on P-3m1 La₂O₃(0001)", "family": "metals on semiconductors and insulators", "design": {"substrate": "La2O3", "film": "Rh2P", "fit": 1}, "method": "One abrupt interface between two stoichiometric slabs in vacuum, at 0 K, with the film strained to the substrate. Indices are on the axes of each space group's standard setting. Each crystal was relaxed beforehand in r²SCAN+rVV10 in VASP. The learned potential PET-MAD ranked its faces and endings, and with D3 chose the arrangement, and but for magnetic metals and some other magnets set the film's thinning and inner displacements and each slab's far face, which DFT holds as they are. r²SCAN+rVV10 in our DFT code (PAW, 480 eV, dipole correction) relaxed up to 6 Å on each side of the interface, and the same atoms of each slab alone, for up to three pairs of endings. The values are those of the pair with the highest work of separation less the cost of its two cuts, which is the potential's less what the bare slabs gain in DFT. Band edges are those of the unstrained bulk crystals in HSE06, plus any spin–orbit shift from r²SCAN in VASP, lined up by the atoms' potentials in each slab's middle, and followed to the interface along any field there.", "check_against_measurements": {"summary": "The barriers were compared with published measurements on 249 pairs, whatever face was measured and with a pair's two barriers related by its measured gap, and were 0.45 eV off for electrons and 0.53 for holes (root mean square), with the largest misses on wide gaps. Their differences between two substrates under one metal beat predicting none, though for electrons only narrowly without the gaps of over 5 eV, but those between two metals on one substrate didn't: they were 0.44 eV off against 0.38, though 70% of those measured at 0.2 eV or more had the right sign. The works were compared with those of 62 pairs, mostly from liquid drops on ceramics or glass and then raised by 28% (the median by which the solid metals' calculated surface energies exceed their liquids' measured surface tensions), and were 0.76 J/m² too high on average, most of all on nitrides, SiC and diamond, and their differences were worse than predicting none (1.04 against 0.54 J/m²). The dipole is unchecked. Where two metals' barriers were calculated to differ by 0.65 eV or more, the measured difference was typically a third of that, so a ranking of metals is the calculation's, and may not hold in real contacts. The 25 electron barriers that were calculated at 0.6 eV or less, with 1.5 eV or more for holes, were 0.5 eV too low on average. About a fifth of the library was added after this comparison: most of its magnets, ordered alloys and semimetals, every crystal of over 24 atoms, and those with Pr, Nd or a noble gas. Eleven electron barriers with those metals, seven of them Cr's, were then 0.77 eV off, or 0.43 without Cr on BN, which was 2.2 eV too low. Three more were stopped unfinished.", "properties": {"electron barrier": {"bar": "missed, with an error in a change of substrate of 0.63 eV, against a bar of 0.40 and 1.31 for predicting no change", "least_change_taken_as_resolved": "0.65 eV"}, "hole barrier": {"bar": "missed, with an error in a change of substrate of 0.80 eV, against a bar of 0.40 and 1.71 for predicting no change", "least_change_taken_as_resolved": "0.8 eV"}}, "failed": {"a barrier's change between two metals on one substrate": "an error of 0.44 eV, against a bar of 0.40 and 0.38 for predicting no change", "work of separation": "an error in a change of 1.04 J/m², against a bar of 0.45 and 0.54 for predicting no change"}}, "known_limit": "Against measurements of liquid metals on crystals with a gap, this method's works of separation did worse than predicting no change. They are those of ideal, clean faces, and can be many times the measured ones, above all on diamond, SiC and nitrides.", "warnings": ["Nothing tests how far the two crystals would react in time, or whether this interface could be grown. Other faces, endings or oxygen contents can give very different values."], "substrate": {"formula": "La2O3", "space_group": "P-3m1", "lattice_lengths_A": [3.924, 3.924, 6.077], "face": "(0001)", "cells_in_the_ending": 1, "outer_planes_before_relaxing": "O, La at 0.7 Å, O at 2.1 Å", "on_the_relaxed_bare_face": "each element's outermost atom lies at a depth of 0.0 Å for O and 0.6 Å for La", "hse06_gap_eV": 5.27, "r2scan_rvv10_gap_without_spin_orbit_coupling_eV": 4.18, "spin_orbit_coupling_included": true, "bare_ionisation_energy_eV": 6.37, "bare_electron_affinity_eV": 1.09}, "film": {"formula": "Rh2P", "space_group": "Fm-3m", "lattice_lengths_A": [5.498, 5.498, 5.498], "face": "(111)", "cells_in_the_ending": 1, "outer_planes_before_relaxing": "Rh, P at 0.8 Å, Rh at 1.6 Å", "on_the_relaxed_bare_face": "each element's outermost atom lies at a depth of 0.0 Å for Rh and 0.7 Å for P", "note": "The lattice lengths are the unstrained crystal's, and the bare levels the strained film's.", "bare_work_function_eV": 4.7}, "fit": "1 cell of Rh₂P(111) on 1 of La₂O₃(0001), with [01-1] along [11-20], in 13.3 Å² and 27 atoms; the film is strained by +0.9% and +0.9% in the plane and −1.0% along its normal", "values": {"electron_barrier_eV": 2.26, "hole_barrier_eV": 3.01, "work_of_separation_J_per_m2": 1.45, "shortest_distance_across_A": 2.15, "interface_dipole_eV": 1.35}, "standard_errors": {}, "definitions": {"electron_barrier_eV": "The substrate's conduction edge less the Fermi level.", "hole_barrier_eV": "The Fermi level less the substrate's valence edge.", "work_of_separation_J_per_m2": "The energy to part the interface into two relaxed slabs, with the film still strained.", "shortest_distance_across_A": "The shortest distance between an atom of the substrate and one of the film.", "interface_dipole_eV": "How far joining raises the film's levels against the substrate's, from where a common vacuum level puts them."}, "search": ["the learned potential PET-MAD, with D3's dispersion, relaxed 32 placings, and has a work of separation of 1.69 J/m² for this one", "La₂O₃ ends, before relaxing and in one cell of its face, in O, La at 0.7 Å, O at 2.1 Å", "Rh₂P ends, before relaxing and in one cell of its face, in Rh, P at 0.8 Å, Rh at 1.6 Å"], "other_endings": [], "bonding": "shortest distance across 2.15 Å (Rh–O, the film's atom first); contacts within 1.17 times their covalent radii and 0.7 Å of both atoms' shortest: Rh–O 7.5 per nm² at 2.15 Å, P–La 7.5 per nm² at 3.41 Å", "structure": {"cell_A": [[3.924, 0.0, 0.0], [-1.962, 3.398, 0.0], [0.0, 0.0, 43.2]], "symbols": "O La O La O O La O La O O La O La O Rh P Rh Rh P Rh Rh P Rh Rh P Rh", "substrate_atoms": 15, "positions_from_the_learned_potential_A": [[-0.0, 2.26, 6.95], [1.96, 1.13, 7.58], [0.0, 0.01, 9.11], [-0.0, 2.26, 10.6], [1.96, 1.13, 11.28], [-0.0, 2.27, 13.04], [1.96, 1.13, 13.7], [0.0, 0.0, 15.19], [-0.0, 2.27, 16.68], [1.96, 1.13, 17.34], [0.0, 2.27, 19.12], [1.96, 1.14, 19.77], [0.0, 0.01, 21.28], [-0.0, 2.27, 22.78], [1.96, 1.13, 23.31], [-0.0, 0.03, 36.25], [-0.0, 2.3, 35.55], [1.96, 1.16, 34.75], [-0.01, 2.3, 33.19], [1.95, 1.16, 32.41], [-0.01, 0.03, 31.64], [1.96, 1.16, 30.07], [-0.01, 0.03, 29.3], [-0.01, 2.29, 28.52], [-0.0, 0.03, 26.97], [-0.0, 2.3, 26.16], [1.96, 1.16, 25.4]], "relaxed_positions_A": [[-0.0, 2.26, 6.95], [1.96, 1.13, 7.58], [0.0, 0.01, 9.11], [-0.0, 2.26, 10.6], [1.96, 1.13, 11.28], [0.0, 2.27, 13.04], [1.96, 1.13, 13.7], [0.0, 0.0, 15.19], [0.0, 2.27, 16.68], [1.96, 1.13, 17.34], [0.0, 2.27, 19.12], [1.96, 1.13, 19.78], [0.0, 0.0, 21.26], [-0.0, 2.27, 22.76], [1.96, 1.14, 23.25], [-0.01, 0.03, 36.29], [-0.01, 2.29, 35.59], [1.95, 1.16, 34.78], [-0.01, 2.3, 33.22], [1.95, 1.16, 32.44], [-0.01, 0.03, 31.67], [1.95, 1.16, 30.1], [-0.01, 0.02, 29.32], [-0.0, 2.29, 28.53], [-0.0, 0.02, 26.97], [-0.0, 2.29, 26.17], [1.96, 1.15, 25.4]], "largest_force_eV_per_A": 0.011}, "run_times": ["structure search with the learned potential PET-MAD and D3 (27 atoms): 103 s on 16 vCPUs (AMD EPYC).", "r²SCAN+rVV10 potentials and edges of a bulk crystal in our DFT code (5 atoms): 6 s on 16 vCPUs (AMD EPYC).", "HSE06 band edges of a bulk crystal in our DFT code (5 atoms): 7 s on 16 vCPUs (AMD EPYC).", "r²SCAN+rVV10 relaxation of a slab in our DFT code, 3 runs (12 to 27 atoms): 24 to 95 s each on 16 vCPUs (AMD EPYC, Intel Xeon).", "r²SCAN+rVV10 single point of a slab in our DFT code, 3 runs (12 to 27 atoms): 18 to 88 s each on 16 vCPUs (AMD EPYC, Intel Xeon)."]}